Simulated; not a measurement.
{"series": "added F (1/2 for each (1×1) cell), on bare (100) faces of the class: metallic nitride", "what_changes": "the material, and with it the slab's cell and thickness", "about": "These values are gathered from the members' own records, and the series may have further members that aren't given here. A pair of members is compared in the methods that have both. The methods disagree on it if two put it in opposite orders, each by more than any stated margin, and it's otherwise too close to tell if one is within that margin. Signs are counted likewise. A percentage is null where the mean size is within the margin. Agreement between methods doesn't show that they're right.", "quantities": [{"quantity": "the mean energy of 1/2 F₂(g) → F(surface), in eV", "methods_and_checks": [{"for": ["bare HfN(100), at 4.9 per nm²", "bare NbN(100), at 5.2 per nm²", "bare TiN(100), at 5.6 per nm²", "bare VN(100), at 6.0 per nm²", "bare ZrN(100), at 4.8 per nm²"], "about": "r²SCAN+rVV10, on the lowest structures that a search on learned potentials and DFT's relaxations found. A mean or a change counts from the starting surface. RPBE and rev-vdW-DF2 are single points on the r²SCAN+rVV10 structures and lattice, and of those only rev-vdW-DF2 has dispersion. The cell keeps the untreated lattice, so a modified layer can be strained. Energies have no zero-point, thermal or spin–orbit terms, and none is a barrier. These values haven't been checked against measurements."}, {"for": ["bare cubic TaN(100), at 5.2 per nm²"], "about": "r²SCAN+rVV10, on the lowest structures that a search on learned potentials and DFT's relaxations found. A mean or a change counts from the starting surface. RPBE and rev-vdW-DF2 are single points on the r²SCAN+rVV10 structures and lattice, and of those only rev-vdW-DF2 has dispersion. The cell keeps the untreated lattice, so a modified layer can be strained. Energies have no zero-point, thermal or spin–orbit terms, and none is a barrier. These values haven't been checked against measurements. "}], "members": [{"member": "bare HfN(100), at 4.9 per nm²", "note": "The added atoms lie on the surface, and break none of its back bonds. Its own record lists a doubt.", "r²SCAN+rVV10": -5.5, "RPBE": -4.92, "rev-vdW-DF2": -5.1}, {"member": "bare NbN(100), at 5.2 per nm²", "note": "The added atoms lie on the surface, and break none of its back bonds.", "r²SCAN+rVV10": -4.45, "RPBE": -3.89, "rev-vdW-DF2": -4.16}, {"member": "bare TiN(100), at 5.6 per nm²", "note": "The added atoms lie on the surface, and break none of its back bonds.", "r²SCAN+rVV10": -4.54, "RPBE": -4.0, "rev-vdW-DF2": -4.21}, {"member": "bare VN(100), at 6.0 per nm²", "note": "Back bonds broken in the cell: 4. Added atoms that lie beneath a neighbour: 0. Atoms other than H, N, O, S and halogens that lie over 1.2 Å from the starting places that they best match: 1 V (up to 2.8 Å; 1 lifted by over 1.5 Å, and at most 2.0). Its own record lists a doubt.", "r²SCAN+rVV10": -3.83, "RPBE": -3.29, "rev-vdW-DF2": -3.47}, {"member": "bare ZrN(100), at 4.8 per nm²", "note": "The added atoms lie on the surface, and break none of its back bonds.", "r²SCAN+rVV10": -5.16, "RPBE": -4.62, "rev-vdW-DF2": -4.81}, {"member": "bare cubic TaN(100), at 5.2 per nm²", "note": "The added atoms lie on the surface, and break none of its back bonds. Its own record lists a doubt.", "r²SCAN+rVV10": -4.87, "RPBE": -4.26, "rev-vdW-DF2": -4.53}], "agreement": {"margin": 0.03, "all methods": {"on_each_member's_sign": {"agree": 6, "disagree": 0}, "on_each_pair's_order": {"agree": 15, "disagree": 0}}, "RPBE against r²SCAN+rVV10": {"on_each_member's_sign": {"agree": 6, "disagree": 0}, "on_each_pair's_order": {"agree": 15, "disagree": 0}, "mean_difference": 0.562, "mean_absolute_difference_as_percent_of_the_mean_size": 11.9, "mean_absolute_difference_in_changes_between_members_as_percent_of_their_mean_size": 4.5}, "rev-vdW-DF2 against r²SCAN+rVV10": {"on_each_member's_sign": {"agree": 6, "disagree": 0}, "on_each_pair's_order": {"agree": 15, "disagree": 0}, "mean_difference": 0.345, "mean_absolute_difference_as_percent_of_the_mean_size": 7.3, "mean_absolute_difference_in_changes_between_members_as_percent_of_their_mean_size": 6.0}}}, {"quantity": "the change of the work function, in eV", "methods_and_checks": [{"for": ["bare HfN(100), at 4.9 per nm²", "bare NbN(100), at 5.2 per nm²", "bare TiN(100), at 5.6 per nm²", "bare ZrN(100), at 4.8 per nm²"], "about": "r²SCAN+rVV10, on the lowest structures that a search on learned potentials and DFT's relaxations found. A mean or a change counts from the starting surface. RPBE and rev-vdW-DF2 are single points on the r²SCAN+rVV10 structures and lattice, and of those only rev-vdW-DF2 has dispersion. The cell keeps the untreated lattice, so a modified layer can be strained. Energies have no zero-point, thermal or spin–orbit terms, and none is a barrier. These values haven't been checked against measurements."}, {"for": ["bare VN(100), at 6.0 per nm²"], "about": "r²SCAN+rVV10, on the lowest structures that a search on learned potentials and DFT's relaxations found. A mean or a change counts from the starting surface. RPBE and rev-vdW-DF2 are single points on the r²SCAN+rVV10 structures and lattice, and of those only rev-vdW-DF2 has dispersion. The cell keeps the untreated lattice, so a modified layer can be strained. Energies have no zero-point, thermal or spin–orbit terms, and none is a barrier. These values haven't been checked against measurements. A rebuilt layer's shift of levels depends on the structure that its search ended in, which all the methods share. In 76 such layers a second search moved it by a mean 22% (0.24 eV) in r²SCAN+rVV10, and by up to 2 eV, with a change of sign. It moved 78 plain overlayers' shifts by a mean 4%, and seven of those by 0.05 to 0.5 eV."}, {"for": ["bare cubic TaN(100), at 5.2 per nm²"], "about": "r²SCAN+rVV10, on the lowest structures that a search on learned potentials and DFT's relaxations found. A mean or a change counts from the starting surface. RPBE and rev-vdW-DF2 are single points on the r²SCAN+rVV10 structures and lattice, and of those only rev-vdW-DF2 has dispersion. The cell keeps the untreated lattice, so a modified layer can be strained. Energies have no zero-point, thermal or spin–orbit terms, and none is a barrier. These values haven't been checked against measurements. "}], "members": [{"member": "bare HfN(100), at 4.9 per nm²", "note": "Its own record lists a doubt.", "r²SCAN+rVV10": 2.62, "RPBE": 2.68, "rev-vdW-DF2": 2.48}, {"member": "bare NbN(100), at 5.2 per nm²", "r²SCAN+rVV10": 2.58, "RPBE": 2.52, "rev-vdW-DF2": 2.36}, {"member": "bare TiN(100), at 5.6 per nm²", "r²SCAN+rVV10": 2.97, "RPBE": 2.9, "rev-vdW-DF2": 2.75}, {"member": "bare VN(100), at 6.0 per nm²", "note": "Its own record lists a doubt.", "r²SCAN+rVV10": 1.76, "RPBE": 1.5, "rev-vdW-DF2": 1.36}, {"member": "bare ZrN(100), at 4.8 per nm²", "r²SCAN+rVV10": 2.95, "RPBE": 2.96, "rev-vdW-DF2": 2.75}, {"member": "bare cubic TaN(100), at 5.2 per nm²", "note": "Its own record lists a doubt.", "r²SCAN+rVV10": 2.34, "RPBE": 2.28, "rev-vdW-DF2": 2.14}], "agreement": {"margin": 0.03, "all methods": {"on_each_member's_sign": {"agree": 6, "disagree": 0}, "on_each_pair's_order": {"agree": 14, "disagree": 0, "too_close_to_tell": 1}}, "RPBE against r²SCAN+rVV10": {"on_each_member's_sign": {"agree": 6, "disagree": 0}, "on_each_pair's_order": {"agree": 14, "disagree": 0, "too_close_to_tell": 1}, "mean_difference": -0.0633, "mean_absolute_difference_as_percent_of_the_mean_size": 3.4, "mean_absolute_difference_in_changes_between_members_as_percent_of_their_mean_size": 23.2}, "rev-vdW-DF2 against r²SCAN+rVV10": {"on_each_member's_sign": {"agree": 6, "disagree": 0}, "on_each_pair's_order": {"agree": 14, "disagree": 0, "too_close_to_tell": 1}, "mean_difference": -0.23, "mean_absolute_difference_as_percent_of_the_mean_size": 9.1, "mean_absolute_difference_in_changes_between_members_as_percent_of_their_mean_size": 17.4}}}]}